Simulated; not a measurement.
{"formula": "Ba3Sc2TeO9", "space_group": "P6_3mc", "property": "Raman spectrum", "method": {"name": "harmonic modes at Γ, from force constants, Born charges and Raman tensors by perturbation theory in r²SCAN, with Placzek's formula for a powder's areas at 532 nm and 300 K, off resonance", "program": "The DFT code, with our own scripts for the modes, their symmetries and their areas", "known_error": "In our tests on 40 insulators, half of 110 measured Raman lines were met within 1.4%, and nine in ten within 7%; the line of largest area was the one that is measured strongest in 8 of 10 crystals (whose spectra we took from memory), and no efficiency was set against a measured one."}, "notes": ["Strongest means of largest area. Widths aren't calculated, and a narrow line may stand taller.", "Only a few kinds of bond are examined in naming a mode's motion, so it may also stretch others.", "Polar modes are given at their transverse frequencies, with only the Raman area that is scattered within about 15 cm⁻¹ of those. Their longitudinal and oblique waves scatter at other frequencies, and are left out of the lines, the total and the shares.", "Stability away from Γ wasn't calculated.", "The values leave out spin–orbit coupling.", "The remaining notes are on the crystal's structure and ground state.", "The gap in r²SCAN is typically 20 to 30% too narrow, by our tests."], "values": {"lines_allowed_by_symmetry": 40, "strongest_line_cm-1": 698, "strongest_line_percent_of_area": 25, "strongest_line_efficiency_1e-9_per_cm_per_sr": 81, "total_efficiency_1e-9_per_cm_per_sr": 320, "lines": [{"frequency_cm-1": 49, "symmetry": "E1", "area_percent_of_strongest": null, "kinetic_energy_and_motion": "O 73%"}, {"frequency_cm-1": 51, "symmetry": "E2", "area_percent_of_strongest": 11, "kinetic_energy_and_motion": "Ba 55%, O 19%"}, {"frequency_cm-1": 61, "symmetry": "E2", "area_percent_of_strongest": 11, "kinetic_energy_and_motion": "Ba 70%, O 15%"}, {"frequency_cm-1": 76, "symmetry": "A1", "area_percent_of_strongest": 21, "kinetic_energy_and_motion": "Ba 87%"}, {"frequency_cm-1": 89, "symmetry": "E1", "area_percent_of_strongest": 1, "kinetic_energy_and_motion": "Ba 76%, O 21%"}, {"frequency_cm-1": 96, "symmetry": "A1", "area_percent_of_strongest": 31, "kinetic_energy_and_motion": "Ba 97%"}, {"frequency_cm-1": 101, "symmetry": "E2", "area_percent_of_strongest": 16, "kinetic_energy_and_motion": "Ba 89%"}, {"frequency_cm-1": 101, "symmetry": "A1", "area_percent_of_strongest": 1, "kinetic_energy_and_motion": "Ba 58%, O 20%, Te 18%"}, {"frequency_cm-1": 102, "symmetry": "E1", "area_percent_of_strongest": 2, "kinetic_energy_and_motion": "Ba 92%"}, {"frequency_cm-1": 106, "symmetry": "E2", "area_percent_of_strongest": 2, "kinetic_energy_and_motion": "O 73%, Ba 16%"}, {"frequency_cm-1": 120, "symmetry": "E2", "area_percent_of_strongest": 3, "kinetic_energy_and_motion": "Ba 59%, O 30%"}, {"frequency_cm-1": 122, "symmetry": "E1", "area_percent_of_strongest": "<1", "kinetic_energy_and_motion": "Ba 57%, O 25%"}, {"frequency_cm-1": 161, "symmetry": "E2", "area_percent_of_strongest": 3, "kinetic_energy_and_motion": "O 71%, Te 19%"}, {"frequency_cm-1": 180, "symmetry": "E1", "area_percent_of_strongest": 2, "kinetic_energy_and_motion": "O 80%"}, {"frequency_cm-1": 222, "symmetry": "E1", "area_percent_of_strongest": 9, "kinetic_energy_and_motion": "O 50%, Sc 43%"}, {"frequency_cm-1": 229, "symmetry": "E2", "area_percent_of_strongest": 5, "kinetic_energy_and_motion": "O 54%, Sc 42%"}, {"frequency_cm-1": 267, "symmetry": "A1", "area_percent_of_strongest": 4, "kinetic_energy_and_motion": "Sc 49%, O 30%, Te 20%"}, {"frequency_cm-1": 283, "symmetry": "E2", "area_percent_of_strongest": "<1", "kinetic_energy_and_motion": "O 87%"}, {"frequency_cm-1": 293, "symmetry": "E1", "area_percent_of_strongest": 5, "kinetic_energy_and_motion": "O 78%, Sc 19%"}, {"frequency_cm-1": 314, "symmetry": "A1", "area_percent_of_strongest": "<1", "kinetic_energy_and_motion": "O 62%, Sc 24%"}, {"frequency_cm-1": 324, "symmetry": "E1", "area_percent_of_strongest": "<1", "kinetic_energy_and_motion": "O 73%, Sc 23%"}, {"frequency_cm-1": 324, "symmetry": "E2", "area_percent_of_strongest": "<1", "kinetic_energy_and_motion": "O 82%, Sc 17%"}, {"frequency_cm-1": 327, "symmetry": "E1", "area_percent_of_strongest": 1, "kinetic_energy_and_motion": "O 50%, Sc 45%"}, {"frequency_cm-1": 347, "symmetry": "E2", "area_percent_of_strongest": 4, "kinetic_energy_and_motion": "Sc 77%, O 20%"}, {"frequency_cm-1": 361, "symmetry": "A1", "area_percent_of_strongest": 10, "kinetic_energy_and_motion": "Sc 67%, O 32%"}, {"frequency_cm-1": 385, "symmetry": "E2", "area_percent_of_strongest": "<1", "kinetic_energy_and_motion": "O 67%, Te 27%"}, {"frequency_cm-1": 396, "symmetry": "E1", "area_percent_of_strongest": "<1", "kinetic_energy_and_motion": "O 62%, Sc 20%, Te 18%"}, {"frequency_cm-1": 411, "symmetry": "E2", "area_percent_of_strongest": 19, "kinetic_energy_and_motion": "O 97%"}, {"frequency_cm-1": 412, "symmetry": "E1", "area_percent_of_strongest": 9, "kinetic_energy_and_motion": "O 88%"}, {"frequency_cm-1": 416, "symmetry": "A1", "area_percent_of_strongest": 7, "kinetic_energy_and_motion": "O 61%, Sc 26%"}, {"frequency_cm-1": 471, "symmetry": "A1", "area_percent_of_strongest": 15, "kinetic_energy_and_motion": "O 86%; stretches Sc–O"}, {"frequency_cm-1": 551, "symmetry": "E1", "area_percent_of_strongest": 14, "kinetic_energy_and_motion": "O 96%; stretches Te–O"}, {"frequency_cm-1": 552, "symmetry": "E2", "area_percent_of_strongest": 6, "kinetic_energy_and_motion": "O 96%; stretches Te–O"}, {"frequency_cm-1": 578, "symmetry": "E1", "area_percent_of_strongest": 5, "kinetic_energy_and_motion": "O 89%; stretches Sc–O"}, {"frequency_cm-1": 578, "symmetry": "E2", "area_percent_of_strongest": "<1", "kinetic_energy_and_motion": "O 88%; stretches Sc–O"}, {"frequency_cm-1": 620, "symmetry": "E2", "area_percent_of_strongest": 14, "kinetic_energy_and_motion": "O 92%; stretches Te–O"}, {"frequency_cm-1": 621, "symmetry": "E1", "area_percent_of_strongest": 25, "kinetic_energy_and_motion": "O 92%; stretches Te–O"}, {"frequency_cm-1": 628, "symmetry": "A1", "area_percent_of_strongest": 15, "kinetic_energy_and_motion": "O 92%; stretches Te–O"}, {"frequency_cm-1": 698, "symmetry": "A1", "area_percent_of_strongest": 100, "kinetic_energy_and_motion": "O 98%; stretches Sc–O and Te–O"}, {"frequency_cm-1": 796, "symmetry": "A1", "area_percent_of_strongest": 24, "kinetic_energy_and_motion": "O 93%; stretches Sc–O"}], "optical_modes_by_where_symmetry_allows_them": {"Raman": "15E2", "Raman and infrared": "11A1 + 14E1", "neither Raman nor infrared": "3A2 + 12B1 + 3B2"}, "mean_electronic_permittivity": 3.97}, "structure": {"cell": {"a": 5.89, "c": 14.598}, "sites": [["Ba", "2a", 0, 0, 0], ["Ba", "2b", "1/3", "2/3", 0.1515], ["Ba", "2b", "1/3", "2/3", 0.836], ["Sc", "2a", 0, 0, 0.2405], ["Sc", "2b", "1/3", "2/3", 0.5986], ["Te", "2b", "1/3", "2/3", 0.4018], ["O", "6c", 0.1631, 0.8369, 0.6629], ["O", "6c", 0.1765, 0.8235, 0.3286], ["O", "6c", 0.4838, 0.5162, 0.4839]], "relaxed_in": "r²SCAN", "starting_structure": "a guess, made by putting other elements into another crystal's structure, and relaxing or resizing it with learned potentials"}, "ground_state": {"method": "r²SCAN", "program": "dft", "energy_above_hull_meV_per_atom": 0, "magnetic_order": "none"}, "notes_on_the_results": {"notes": ["Its lines under 50 cm⁻¹ aren't counted among the strongest, in the shares or in the efficiencies. They lie close to the laser's own line, and their areas go nearly as the inverse square of an unsure frequency. As calculated, and in percent of the strongest line above 50 cm⁻¹, the area is 19 at 49 cm⁻¹.", "In the vibration at 698 cm⁻¹, with the largest move of an atom taken as 0.1 Å, the first-order changes of length include +0.06 to +0.10 Å for Te–O (1.92 to 1.95 Å long, and changing most at 1.92), −0.11 to +0.06 Å for Sc–O (1.97 to 2.27 Å long, and changing most at 2.21) and −0.06 to +0.01 Å for Ba–O (2.85 to 3.08 Å long, and changing most at 3.08).", "For the three strongest lines above 50 cm⁻¹, the sites with at least 15% of the kinetic energy are: O2 (60%) and O3 (23%) in the A1 line at 698 cm⁻¹; Ba3 (54%) and Ba1 (43%) in the A1 line at 96 cm⁻¹; O2 (83%) in the E1 line at 621 cm⁻¹. An element's sites are numbered in the structure's order."]}, "run_times": {"this_property": ["r²SCAN DFPT Γ-point phonons, permittivity and Born charges with their ground state (30 atoms, 32 k-points, further k-points of its own for the field's response): 1.8 min on 16 vCPUs (AMD EPYC).", "r²SCAN DFPT Raman tensors and χ⁽²⁾ with their ground state (30 atoms, 18 k-points, 50-point k-mesh for the density and further k-points of its own for the field's response): 6.7 min on 16 vCPUs (Intel Xeon).", "Together these used 2.3 vCPU-hours."]}}